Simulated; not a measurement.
{"formula": "BaPtIn2Sn", "space_group": "I4mm", "property": "plasma frequency and Fermi velocity", "method": {"name": "r²SCAN", "program": "The DFT code and BoltzTraP2 26.3.1", "known_error": "In our tests on 28 metals, its plasma frequencies missed the measured ones by 13% in the median and were mostly too high, most of all in the magnets Fe and FeSn, at 1.7 and 2.6 times the measured."}, "notes": ["BoltzTraP2 interpolated the bands from 153 irreducible k-points. The sums over the Fermi surface are at 300 K, without spin–orbit coupling. The plasma frequency is Drude's, unscreened. All electrons are taken to have one mean free path λ, which isn't calculated. Correlations that make electrons heavier are left out."], "values": {"plasma_frequency_eV": 4.89, "rms_fermi_velocity_1e5_m_per_s": 7.61, "resistivity_times_mean_free_path_1e-16_ohm_m2": 16.1, "lowest_plasma_frequency_eV": 4.68, "highest_plasma_frequency_eV": 4.99, "resistivity_times_mean_free_path_along_best_axis_1e-16_ohm_m2": 15.0, "resistivity_times_mean_free_path_along_worst_axis_1e-16_ohm_m2": 19.0}, "structure": {"cell": {"a": 4.816, "c": 11.679}, "sites": [["Ba", "2a", 0, 0, 0], ["Pt", "2a", 0, 0, 0.3631], ["In", "4b", 0, 0.5, 0.2563], ["Sn", "2a", 0, 0, 0.5898]], "relaxed_in": "r²SCAN", "starting_structure": "a guess, made by putting other elements into another crystal's structure, and relaxing or resizing it with learned potentials"}, "ground_state": {"method": "r²SCAN", "program": "dft", "energy_above_hull_meV_per_atom": 0, "magnetic_order": "none"}, "notes_on_the_results": {"notes": ["The plasma frequency is 4.99 eV in the ab plane and 4.68 along c, with a root mean square of 4.89. On their own k-mesh, these sums have 0.43 states per eV and atom at the Fermi level.", "The resistivity times λ is 15.0 × 10⁻¹⁶ Ω m² in the ab plane and 19.0 along c, with a harmonic mean of 16.1."]}, "run_times": {"this_property": ["r²SCAN single point with band energies, 2 runs (5 atoms, 400 k-points): 18 s (bands at 60 k-points) and 32 s (bands at 153 k-points) on 4 vCPUs (AMD EPYC).", "r²SCAN single point with band energies (5 atoms, 400 k-points, bands at 320 k-points): 20 s on 16 vCPUs (AMD EPYC).", "BoltzTraP2, band interpolation and Boltzmann transport, 2 runs (5 atoms, 3 bands): 8 s (153 irreducible k-points) and 9 s (60 irreducible k-points) on 4 vCPUs (AMD EPYC).", "Together these used 9.8 vCPU-minutes."]}}